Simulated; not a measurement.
{"formula": "KBa3BiO6", "space_group": "R-3c", "property": "effective masses", "method": {"name": "r²SCAN without spin–orbit coupling or phonons, as the bare bands' conductivity masses, averaged over each edge's carriers at 300 K", "program": "The DFT code and BoltzTraP2 26.3.1", "known_error": "We have no test on bands as narrow as its holes', whose masses depend strongly on the functional, and whose real carriers often hop as small polarons, while in our tests the electrons' masses of 12 semiconductors were 8% off HSE06's."}, "notes": ["A carrier's mass is the harmonic mean over directions.", "The distance to the next band is the least at one k-point, among the states within 0.1 eV of the edge.", "Spin–orbit coupling on its heavy atoms can change the masses markedly.", "Coordinates of k are in the reciprocal axes of the conventional cell.", "The remaining notes are on the crystal's structure and ground state.", "The gap in r²SCAN is typically 20 to 30% too narrow, by our tests."], "values": {"electron_mass_mₑ": 0.6, "electron_masses_by_direction_mₑ": {"in the ab plane": 0.58, "along c": 0.64}, "electron_density_of_states_mass_mₑ": 0.58, "effective_density_of_conduction_states_at_300_K_per_cm3": 1.1e+19, "conduction_bottom_at": "Γ", "distance_to_the_next_conduction_band_eV": 0.63, "hole_mass_mₑ": 4.7, "hole_masses_by_direction_mₑ": {"in the ab plane": 4.6, "along c": 4.9}, "hole_density_of_states_mass_mₑ": 7.4, "effective_density_of_valence_states_at_300_K_per_cm3": 5e+20, "valence_top_at": "zone-boundary point k = (0, 0.5, 1)", "distance_to_the_next_valence_band_eV": 0.0}, "structure": {"cell": {"a": 10.385, "c": 12.79}, "sites": [["K", "6a", 0, 0, 0.25], ["Ba", "18e", 0.3517, 0, 0.25], ["Bi", "6b", 0, 0, 0], ["O", "36f", 0.023, 0.1806, 0.4051]], "relaxed_in": "r²SCAN", "starting_structure": "a guess, made by putting other elements into another crystal's structure, and relaxing or resizing it with learned potentials"}, "ground_state": {"method": "r²SCAN", "program": "dft", "energy_above_hull_meV_per_atom": 0, "magnetic_order": "none"}, "run_times": {"this_property": ["r²SCAN single point with band energies, 5 runs (22 atoms, 3×3×3 k-mesh): from 11 s (bands at 23 k-points) to 47 s (bands at 320 k-points) on 16 vCPUs (Intel Xeon), summing to 2.4 min.", "BoltzTraP2, band interpolation and Boltzmann transport (22 atoms, 11 bands, 289 irreducible k-points): 5 s on 4 vCPUs (Intel Xeon).", "Together these used 38 vCPU-minutes."]}}